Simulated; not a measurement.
{"title": "The binding of Ga–O pairs in NiSi", "host": {"structure": "MnP type", "space_group": "Pnma (62)", "sites_in_the_supercell": 96, "its_shortest_side_Å": 11.1}, "method": "Plane-wave PAW DFT in VASP 6.6.1, at 0 K and with no zero-point energy, in one periodic supercell of the ideal crystal. The learned potential PET-MAD proposed starts, and r²SCAN relaxed them. PBEsol and RPBE are single points on those structures, scaled to each one's own volume, and might themselves prefer others. All three share r²SCAN's corrections for a denser k-mesh and for elastic images. Relaxations were at a fixed lattice, at 420 eV on a 3×3×3 Γ-centred mesh. The pairs' began shaken, and any symmetry that they nearly ended with was then made exact. The guests' values are from final single points at 500 eV, on a 4×4×4 shifted mesh, with Gaussian smearing of 0.2 eV extrapolated to none. The denser mesh is 6×6×6 shifted, with r²SCAN's density held, so VASP warns of its stress and forces, which aren't used. The ratios of the host's axes are r²SCAN's in our DFT code, another code. The potential relaxed 29 placings of the pair, and r²SCAN 6 of those: the nearest few, and the potential's lowest. So a lower form, or a bound one further apart, can have been missed. Of the forms that the potential's lowest led to, 1 lay over 0.12 eV above r²SCAN's lowest at the relaxations' settings, and went no further. Sites are compared without the correction for images, in the limit where the host is rich in Si, and another composition can favour another site. No run with a guest had spin.", "definitions": "A binding energy is the total energy of the two lone guests' cells, less that of the pair's cell and the perfect one, so it's positive where they attract. It's corrected for each cell's elastic energy with its periodic images, by point dipoles in an anisotropic continuum, from r²SCAN's stresses and stiffness in all three methods. Each guest is on the site that r²SCAN found lowest for it alone, of those listed as tried, and may shift in a pair. Only the lowest place of each sort is given, and another, such as a second kind of void, can lie within 0.03 eV. The host lacks only the atoms that the guests replace. No further vacancy, antisite or third guest takes part, and nothing precipitates, though any of those may lie far lower. Spins are collinear, with no spin–orbit coupling. A relaxation volume is that by which the free crystal would swell, and a moment is that in the atom's own sphere. A guest's neighbours are the host's atoms up to 0.35 Å beyond its nearest. A lone guest's offset of under 0.1 Å from its site may only be left from a shaken start.", "lab_check": "Pairs in compounds haven't been checked against measurements.", "known_errors": "The cell's size is probably the largest error. Going from 108 to 256 atoms moved r²SCAN's binding energy of the closest pair by 0.004 eV (2%) for Al–Al in Cu and 0.005 (10%) for Cu–Cu in Al, but by 0.08 (48%) for Ti–O in Al, whose greatest fell by 0.06 (60%). So one of under about 0.1 eV may be the cell's, even where the methods agree. Relaxing at the coarser settings can leave 0.02 eV, which is 20% of a weak binding of 0.1 eV. In five cases, denser meshes moved r²SCAN's by up to 0.024 eV (at most 14% of a case's largest), and the other two methods', with the shared correction, by up to 0.04 (at most 42%). In two, a higher cutoff with harder datasets moved them by up to 0.008 eV (5%). Those tests moved a lone guest's relaxation volume by up to 1.3 Å³ (20%). A harder search with the same potential, from another seed, found no lower pair in 6 of 6 cases. All these tests were in Al or Cu, but for one of the self-consistent mesh in Mo. Halving the smearing moves a binding energy by 0.005 eV on average (5% of a weak one), and by up to 0.025. No second code has repeated these values.", "host's_volume_per_atom_Å³": {"r²SCAN": 11.9, "PBEsol": 11.84, "RPBE": 12.47}, "lone_guests_in_r²SCAN": {"Ga": {"site": "in place of Si", "other_sites_tried_eV_above_it": {"in place of Ni": 1.83, "started between the sites, but a host atom then left its own site": 3.31}, "neighbours_Å": "1 Ni at 2.35, 2 Ni at 2.38, 2 Ni at 2.43, 1 Ni at 2.47, 2 Si at 2.68", "off_its_site_Å": 0.06, "Bader_charge": 0.44, "relaxation_volume_Å³": 2.4, "principal_elastic_dipoles_eV": [1.7, 2.4, 3.3]}, "O": {"site": "off-centre in a vacancy of Ni", "other_sites_tried_eV_above_it": {"off-centre in a vacancy of Si": 1.65, "between the sites": 0.95}, "neighbours_Å": "1 Si at 1.74, 2 Si at 1.80", "off_its_site_Å": 1.14, "Bader_charge": -1.73, "relaxation_volume_Å³": 2.4, "principal_elastic_dipoles_eV": [-4.1, 2.2, 7.2]}}, "pairs": [{"distance_Å": 1.96, "binding_energy_eV": {"r²SCAN": -0.187, "PBEsol": -0.234, "RPBE": -0.202}, "of_which_the_corrections_eV": {"for_images": 0.013, "to_the_densest_mesh": -0.003}, "r²SCAN": {"their_sites'_distance_Å": 2.36, "shared_neighbours": 0, "change_in_relaxation_volume_Å³": 0.6, "host's_largest_move_Å": 0.19, "Ga": {"neighbours_Å": "2 Ni at 2.31, 2 Ni at 2.38, 1 Ni at 2.49", "off_its_site_Å": 0.41, "Bader_charge": 0.69}, "O": {"neighbours_Å": "2 Si at 1.75", "off_its_site_Å": 1.08, "Bader_charge": -1.61}}}, {"distance_Å": 2.03, "binding_energy_eV": {"r²SCAN": 0.163, "PBEsol": 0.096, "RPBE": 0.163}, "of_which_the_corrections_eV": {"for_images": -0.007, "to_the_densest_mesh": -0.002}, "r²SCAN": {"their_sites'_distance_Å": 2.31, "shared_neighbours": 0, "change_in_relaxation_volume_Å³": 0.1, "host's_largest_move_Å": 0.29, "Ga": {"neighbours_Å": "2 Ni at 2.35, 1 Ni at 2.44, 1 Ni at 2.45, 1 Ni at 2.59", "off_its_site_Å": 0.17, "Bader_charge": 0.69}, "O": {"neighbours_Å": "1 Si at 1.70, 1 Si at 1.73", "off_its_site_Å": 1.12, "Bader_charge": -1.63}}}, {"distance_Å": 2.95, "binding_energy_eV": {"r²SCAN": 0.185, "PBEsol": 0.183, "RPBE": 0.212}, "of_which_the_corrections_eV": {"for_images": 0.001, "to_the_densest_mesh": -0.003}, "r²SCAN": {"their_sites'_distance_Å": 2.26, "shared_neighbours": 0, "change_in_relaxation_volume_Å³": -0.1, "host's_largest_move_Å": 0.31, "Ga": {"neighbours_Å": "2 Ni at 2.42, 1 Ni at 2.45, 2 Ni at 2.48, 2 Si at 2.72", "off_its_site_Å": 0.17, "Bader_charge": 0.44}, "O": {"neighbours_Å": "1 Si at 1.74, 2 Si at 1.80", "off_its_site_Å": 1.14, "Bader_charge": -1.73}}}, {"distance_Å": 3.63, "binding_energy_eV": {"r²SCAN": -0.009, "PBEsol": -0.005, "RPBE": -0.002}, "of_which_the_corrections_eV": {"for_images": 0.005, "to_the_densest_mesh": -0.001}, "r²SCAN": {"their_sites'_distance_Å": 4.09, "shared_neighbours": 0, "change_in_relaxation_volume_Å³": -0.2, "host's_largest_move_Å": 0.3, "Ga": {"neighbours_Å": "2 Ni at 2.36, 1 Ni at 2.39, 1 Ni at 2.41, 1 Ni at 2.43, 1 Ni at 2.46, 1 Si at 2.64", "off_its_site_Å": 0.05, "Bader_charge": 0.44}, "O": {"neighbours_Å": "1 Si at 1.74, 1 Si at 1.79, 1 Si at 1.80", "off_its_site_Å": 1.13, "Bader_charge": -1.74}}}, {"distance_Å": 4.47, "binding_energy_eV": {"r²SCAN": 0.021, "PBEsol": 0.024, "RPBE": 0.023}, "of_which_the_corrections_eV": {"for_images": 0.018, "to_the_densest_mesh": -0.002}, "r²SCAN": {"their_sites'_distance_Å": 3.75, "shared_neighbours": 0, "change_in_relaxation_volume_Å³": -0.2, "host's_largest_move_Å": 0.32, "Ga": {"neighbours_Å": "1 Ni at 2.38, 2 Ni at 2.40, 2 Ni at 2.42, 1 Ni at 2.43, 2 Si at 2.65", "off_its_site_Å": 0.08, "Bader_charge": 0.46}, "O": {"neighbours_Å": "1 Si at 1.74, 2 Si at 1.79", "off_its_site_Å": 1.14, "Bader_charge": -1.73}}}], "greatest_binding_energy_of_these_eV": {"r²SCAN": 0.185, "PBEsol": 0.183, "RPBE": 0.212}, "the_methods'_agreement": {"r²SCAN's_lowest_form_within_0.15_Å_of_the_closest": "attracts in r²SCAN, PBEsol and RPBE", "each_method's_lowest_form": "attracts in r²SCAN, PBEsol and RPBE", "methods_that_prefer_another_form_than_r²SCAN's_by_over_0.02_eV": "none"}, "pairing_constant": {"about": "The number of pairs over the product of the lone guests' numbers, all three counted per host atom, in a dilute solution at equilibrium. It's summed over the listed forms that bind, each by its number of orientations, and has no vibrational or magnetic entropy, so it's good only to an order of magnitude at best. It's less sure where a lone guest rattles on its site, as F does in Cu, whose 24 orientations could as well count as one. The guests may not move fast enough to reach it.", "log10_at_100_°C": {"r²SCAN": 3.1, "PBEsol": 2.8, "RPBE": 3.3}, "log10_at_400_°C": {"r²SCAN": 2.1, "PBEsol": 1.9, "RPBE": 2.2}}, "atoms_near_r²SCAN's_lowest_pair_Å": "Ga 0.00 0.00 0.00; O 1.45 0.00 -2.57; Si 2.59 0.00 -3.88; Si 0.52 1.53 -2.65; Si 0.52 -1.53 -2.65; Ni 1.49 1.76 0.72; Ni 1.49 -1.76 0.72; Ni -1.21 0.00 -2.13; Ni -1.12 1.72 1.38; Ni -1.12 -1.72 1.38; Si -1.99 1.67 -0.82; Si -1.99 -1.67 -0.82; Ni 4.19 0.00 -2.10; Ni 1.46 1.71 -4.95; Ni 1.46 -1.71 -4.95; Si 3.16 1.65 -0.83; Si 3.16 -1.65 -0.83; Si 2.39 0.00 1.88; Si -2.67 0.00 1.92; Si -0.13 0.00 -5.50; Si -0.15 -3.33 0.09; Si -0.15 3.33 0.09; Si 0.58 1.69 2.87; Si 0.58 -1.69 2.87", "doubts": ["Some of these results are doubtful; see the notes after them."], "notes_on_the_results": {"doubts": ["Alone, O is in effect an interstitial bound to a vacancy, so part of a binding may be to the vacancy."]}, "run_times": ["a reference's energy against its size, by r²SCAN in VASP, 3 runs (4 to 8 atoms): 200 to 847 s each on 32 vCPUs (AMD EPYC).", "a reference's energy against its size, by PBEsol in VASP (8 atoms): 581 s on 32 vCPUs (AMD EPYC).", "a reference's energy against its size, by RPBE in VASP (8 atoms): 678 s on 32 vCPUs (AMD EPYC).", "a relaxation by r²SCAN at the quick settings, in VASP, 26 runs (96 to 97 atoms): 2,696 to 16,402 s each on 32 vCPUs (AMD EPYC, Intel Xeon).", "the strained host, for its stiffness, by r²SCAN in VASP, 6 runs (8 atoms): 1,081 to 1,292 s each on 32 vCPUs (AMD EPYC).", "tests of the perfect cell for a distortion and a moment, by r²SCAN in VASP (96 atoms): 10,578 s on 32 vCPUs (AMD EPYC).", "a single point by r²SCAN at the final settings, and on a denser mesh with its density held, in VASP, 14 runs (96 to 97 atoms): 3,361 to 19,448 s each on 32 vCPUs (AMD EPYC, Intel Xeon).", "a search with the learned potential PET-MAD, 11 runs: 43 to 209 s each on 8 vCPUs (AMD EPYC, Intel Xeon).", "a single point by PBEsol at the final settings, in VASP, 8 runs (96 atoms): 637 to 2,970 s each on 32 vCPUs (AMD EPYC, Intel Xeon).", "a single point by RPBE at the final settings, in VASP, 8 runs (96 atoms): 925 to 3,273 s each on 32 vCPUs (AMD EPYC, Intel Xeon)."]}